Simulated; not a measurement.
{"formula": "Y3Ni4", "space_group": "Immm", "property": "orbital make-up of the electronic states", "method": {"name": "r²SCAN, with Löwdin's projections of the states", "program": "our DFT code", "known_error": "In our tests on 61 crystals, our DFT code and VASP agreed within 0.05 eV on a centre and 1 point on a share nine times in ten, but another choice of orbitals often changes a share by 10 to 60% of itself, and typically moves a centre by 0.1 eV, or by 0.3 for an early metal's d and 0.7 for a metal's p."}, "notes": ["Our DFT code projects the states on free atoms' orbitals, made orthogonal by Löwdin's method, and our own script averages over energy, so counts and shares are approximate.", "A shell's centre is the mean energy of the middle 80% of its filled states, over all its element's atoms, and its marks are the means around their 10% and 90% points. Its count includes its share of the bonds, so a formally empty shell has one too.", "Energies are from the Fermi level, and states are counted down to −12 eV, or −17 for Y 4d. A shell may have gaps between its marks, so its centre is a mean and needn't be a level. Weight in a distant band can pull a mark far out, and the centre too.", "Densities of states are of both spins, and are converged to about 5%, except beside narrow peaks and in dips. Those at the Fermi level are averaged over about 0.1 eV, so beside a steep edge they take in its tail.", "The rest of the states lies in shells that aren't named, such as most elements' outer s, or in no orbital, as between the atoms. Most metals' empty p shells aren't projected on, so their neighbours' counts and shares take in part of that weight.", "The d shell of Y is wide enough to take in part of the neighbours' states, so its weight in the filled states and at the Fermi level can be too high."], "caution": "The crystal's structure or ground state is in some doubt; see the notes after the results.", "structure": {"cell": {"a": 3.89, "b": 3.935, "c": 17.2}, "sites": [["Y", "2a", 0, 0, 0], ["Y", "4j", 0.5, 0, 0.3167], ["Ni", "4i", 0, 0, 0.434], ["Ni", "4j", 0.5, 0, 0.1401]], "relaxed_in": "r²SCAN", "starting_structure": "a guess, made by putting other elements into another crystal's structure, and relaxing or resizing it with learned potentials"}, "values": {"filled_shells": {"Y 4d": {"electrons_per_atom": 2.1, "centre_eV": -2.24, "lower_mark_eV": -3.9, "upper_mark_eV": -0.5}, "Ni 3d": {"electrons_per_atom": 8.9, "centre_eV": -2.02, "lower_mark_eV": -3.1, "upper_mark_eV": -1.0}}, "states_at_the_fermi_level_per_eV_per_atom": 0.74, "mean_states_per_eV_per_atom_in_ranges_from_the_fermi_level": {"−1.5 to 0 eV": 1.34, "−0.3 to 0 eV": 0.65, "0 to 0.3 eV": 0.73, "0 to 1.5 eV": 0.93}, "shares_at_the_fermi_level_percent": {"Ni 3d": 46, "Y 4d": 35, "the rest": 18}, "states_at_the_fermi_level_per_eV_per_atom_of_its_element": {"Y 4d": 0.61, "Ni 3d": 0.6}}, "ground_state": {"method": "r²SCAN", "program": "our DFT code", "energy_above_hull_meV_per_atom": 8, "magnetic_order": "none"}, "notes_on_the_results": {"notes": ["Within 1.5 eV of the Fermi level the density of states, per eV and atom and averaged over about 0.1 eV, is highest (2.87) at −1.35 eV. Within 1.5 eV of the Fermi level it is lowest (0.42) at −0.60 eV.", "The remaining notes are on the crystal's structure and ground state.", "Learned potentials relaxed some other structures of this formula and put them higher, and DFT didn't calculate them, so one may still be lower."]}, "run_times": {"this_property": ["Our DFT code, r²SCAN single point with density of states (7 atoms, 9×9×9 k-mesh, 17×17×17 k-mesh for the density of states): 34 s on 16 vCPUs (AMD EPYC)."]}}